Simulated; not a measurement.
{"formula": "FrGeH3", "space_group": "Pmn2_1", "property": "band gap", "method": {"name": "HSE06, without phonons or spin–orbit coupling, but for the values that name the coupling", "program": "dft", "known_error": "In our tests on 150 semiconductors to which it gave 1 to 4 eV, HSE06 missed the measured gap by 0.3 eV on average, and was up to about 1 eV too narrow in ionic ones."}, "notes": ["HSE06's band edges were sought on its k-mesh, at points where the ground state's bands lie at or near their edges, and where its own levels pointed to a narrower gap. So a place that symmetry doesn't fix is usually taken from those bands, and is only rough.", "The change that spin–orbit coupling makes to the gap is from HSE06 made self-consistent with it.", "Coordinates of k are in the reciprocal axes of the conventional cell.", "The remaining notes are on the crystal's structure and ground state.", "Nearly all the compounds of Fr from which the hull is built are copies of like elements' compounds, so a missing competing phase is likelier than usual."], "caution": "The crystal's structure or ground state is in some doubt; see the notes after the results.", "values": {"band_gap_eV": 2.61, "gap_type": "indirect, but nearly direct", "valence_top_at": "Γ", "conduction_bottom_at": "near k = (0, 0, 0.08)", "least_direct_gap_eV": 2.64, "least_direct_gap_at": "Γ", "band_gap_with_spin_orbit_eV": 2.61, "least_direct_gap_with_spin_orbit_eV": 2.62}, "structure": {"cell": {"a": 6.584, "b": 4.661, "c": 6.496}, "sites": [["Fr", "2a", 0, 0.0014, 0], ["Ge", "2a", 0, 0.5252, 0.5062], ["H", "2a", 0, 0.1814, 0.5094], ["H", "4b", 0.1742, 0.5305, 0.3335]], "relaxed_in": "r²SCAN+rVV10", "starting_structure": "a guess, made by putting other elements into another crystal's structure, with its cell estimated from like compounds, by learned potentials and a fit to DFT's volumes"}, "ground_state": {"method": "r²SCAN+rVV10", "program": "dft", "energy_above_hull_meV_per_atom": 0, "band_gap_eV": 2.17, "band_gap_with_spin_orbit_eV": 2.16, "magnetic_order": "none"}, "notes_on_the_results": {"notes": ["At their nearest, the two edges' k-points lie 0.08 Å⁻¹ apart.", "The remaining notes are on the crystal's structure and ground state.", "The crystal's relaxation moved far from the starting structure."]}, "run_times": {"this_property": ["HSE06 single point with band energies, 2 runs (10 atoms): 8 s (54 k-points, bands at 2 k-points) and 20 s (24 k-points, bands at 1 k-point) on 16 vCPUs.", "HSE06+SOC single point with band energies (10 atoms, 24 k-points, bands at 1 k-point): 5.0 min on 32 vCPUs (Intel Xeon).", "Together these used 2.8 vCPU-hours."]}}